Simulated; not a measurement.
{"formula": "Ra2LaNbO6", "space_group": "C2/m", "property": "effective masses", "method": {"name": "r²SCAN without spin–orbit coupling or phonons, as the bare bands' conductivity masses, averaged over each edge's carriers at 300 K", "program": "The DFT code and BoltzTraP2 26.3.1"}, "notes": ["A carrier's mass is the harmonic mean over directions.", "The distance to the next band is the least at one k-point, among the states within 0.1 eV of the edge.", "Coordinates of k are in the reciprocal axes of the conventional cell.", "The remaining notes are on the crystal's structure and ground state.", "Nearly all the compounds of Ra from which the hull is built are copies of like elements' compounds, so a missing competing phase is likelier than usual.", "In a wide-gap oxide of Ti, V, Nb, Ta, Mo or W, the gap in r²SCAN is typically 0 to 15% below the measured edge of absorption, by our tests."], "caution": "Some of these results are doubtful; see the notes after them.", "structure": {"cell": {"a": 10.702, "b": 6.176, "c": 6.214, "beta": 125.32}, "sites": [["Ra", "4i", 0.2492, 0, 0.7475], ["La", "2a", 0, 0, 0], ["Nb", "2d", 0, 0.5, 0.5], ["O", "4i", 0.2723, 0, 0.2298], ["O", "8j", 0.0223, 0.2707, 0.2955]], "relaxed_in": "r²SCAN", "starting_structure": "a guess, made by putting other elements into another crystal's structure, with its cell estimated from like compounds, by learned potentials and a fit to DFT's volumes"}, "values": {"electron_mass_mₑ": 0.78, "electron_masses_by_direction_mₑ": {"along b": 0.61, "at 4° from c": 0.63, "at 4° from the normal to the bc plane": 1.6}, "electron_density_of_states_mass_mₑ": 1.4, "effective_density_of_conduction_states_at_300_K_per_cm3": 3.9e+19, "conduction_bottom_at": "zone-boundary point k = (1, 0, 0)", "distance_to_the_next_conduction_band_eV": 0.73, "hole_mass_mₑ": 3.3, "hole_masses_by_direction_mₑ": {"at 7° from the normal to the bc plane": 2.6, "at 7° from c": 3.4, "along b": 4.1}, "hole_density_of_states_mass_mₑ": 9.7, "effective_density_of_valence_states_at_300_K_per_cm3": 7.6e+20, "valence_top_at": "near k = (0.62, 0.37, −0.57)", "distance_to_the_next_valence_band_eV": 0.01}, "ground_state": {"method": "r²SCAN", "program": "dft", "energy_above_hull_meV_per_atom": 0, "magnetic_order": "none"}, "notes_on_the_results": {"on_the_method": {"known_error": "We have no test on bands as narrow as its holes', whose masses depend strongly on the functional, and whose real carriers often hop as small polarons, while in our tests the electrons' masses of 12 semiconductors were 8% off HSE06's."}}, "run_times": {"this_property": ["r²SCAN single point with band energies, 2 runs (10 atoms, 60 k-points): 11 s (bands at 1 k-point) and 33 s (bands at 88 k-points) on 4 vCPUs (Intel Xeon).", "r²SCAN single point with band energies, 4 runs (10 atoms, 60 k-points): from 15 s to 21 s (both of those: bands at 320 k-points) on 16 vCPUs (Intel Xeon), summing to 69 s.", "BoltzTraP2, band interpolation and Boltzmann transport (10 atoms, 9 bands, 598 irreducible k-points): 8 s on 4 vCPUs (Intel Xeon).", "Together these used 22 vCPU-minutes."]}}